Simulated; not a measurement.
{"series": "Ordered monolayers: R = benzyl; bare RuAl(110); 3.19 molecules per nm²", "what_changes": "the head", "about": "These values are gathered from the members' own records, and the series may have further members that aren't given here. A pair of members is compared in the methods that have both. The methods disagree on it if two put it in opposite orders, each by more than any stated margin, and it's otherwise too close to tell if one is within that margin. Signs are counted likewise. A percentage is null where the mean size is within the margin. Agreement between methods doesn't show that they're right.", "quantities": [{"quantity": "the energy of the equation, per molecule, in eV", "methods_and_checks": ["Plane-wave PAW DFT in VASP 6.6.1, at 0 K with no vibrations. rev-vdW-DF2 relaxed the structures, and r²SCAN+rVV10, optB88-vdW and BEEF-vdW are single points on those. These calculations missed our marks against measured monolayers, as their changes of work function are off by 69 to 87%, mostly too negative, and their energies are unchecked. A second, harder search of 55 random layers found a packing over 0.1 eV lower for 3 of them, by up to 0.3 eV (16%). It moved their changes of work function, which depend strongly on the packing, by about 0.14 eV (12%) on average, and by up to 1.6 eV."], "members": [{"member": "R–COOH → RCOO* + ½ H₂", "note": "A ring has leant over, and binds the metal through its own carbons, so its values are unlike an upright layer's, which in BEEF-vdW is often the lower.", "rev-vdW-DF2": -2.08, "r²SCAN+rVV10": -2.2, "optB88-vdW": -2.19, "BEEF-vdW": -1.26}, {"member": "R–PO(OH)₂ → RPO₃H* + ½ H₂", "note": "A ring has leant over, and binds the metal through its own carbons, so its values are unlike an upright layer's, which in BEEF-vdW is often the lower. A proton has passed between the cell's heads, which hold 0 and 2 acidic H, so the equation gives only their average form.", "rev-vdW-DF2": -2.53, "r²SCAN+rVV10": -2.71, "optB88-vdW": -2.61, "BEEF-vdW": -1.49}, {"member": "R–SH → RS* + ½ H₂", "note": "A ring has leant over, and binds the metal through its own carbons, so its values are unlike an upright layer's, which in BEEF-vdW is often the lower.", "rev-vdW-DF2": -2.83, "r²SCAN+rVV10": -2.99, "optB88-vdW": -2.73, "BEEF-vdW": -2.01}], "agreement": {"margin": 0.1, "all methods": {"on_each_member's_sign": {"agree": 3, "disagree": 0}, "on_each_pair's_order": {"agree": 3, "disagree": 0}}, "r²SCAN+rVV10 against rev-vdW-DF2": {"on_each_member's_sign": {"agree": 3, "disagree": 0}, "on_each_pair's_order": {"agree": 3, "disagree": 0}, "mean_difference": -0.153, "mean_absolute_difference_as_percent_of_the_mean_size": 6.2, "mean_absolute_difference_in_changes_between_members_as_percent_of_their_mean_size": 8.0}, "optB88-vdW against rev-vdW-DF2": {"on_each_member's_sign": {"agree": 3, "disagree": 0}, "on_each_pair's_order": {"agree": 3, "disagree": 0}, "mean_difference": -0.03, "mean_absolute_difference_as_percent_of_the_mean_size": 3.9, "mean_absolute_difference_in_changes_between_members_as_percent_of_their_mean_size": 28.0}, "BEEF-vdW against rev-vdW-DF2": {"on_each_member's_sign": {"agree": 3, "disagree": 0}, "on_each_pair's_order": {"agree": 3, "disagree": 0}, "mean_difference": 0.893, "mean_absolute_difference_as_percent_of_the_mean_size": 36.0, "mean_absolute_difference_in_changes_between_members_as_percent_of_their_mean_size": 29.3}}}, {"quantity": "the change of work function, in eV", "methods_and_checks": ["Plane-wave PAW DFT in VASP 6.6.1, at 0 K with no vibrations. rev-vdW-DF2 relaxed the structures, and r²SCAN+rVV10, optB88-vdW and BEEF-vdW are single points on those. These calculations missed our marks against measured monolayers, as their changes of work function are off by 69 to 87%, mostly too negative, and their energies are unchecked. A second, harder search of 55 random layers found a packing over 0.1 eV lower for 3 of them, by up to 0.3 eV (16%). It moved their changes of work function, which depend strongly on the packing, by about 0.14 eV (12%) on average, and by up to 1.6 eV."], "members": [{"member": "R–COOH → RCOO* + ½ H₂", "note": "A ring has leant over, and binds the metal through its own carbons, so its values are unlike an upright layer's, which in BEEF-vdW is often the lower.", "rev-vdW-DF2": -1.15, "r²SCAN+rVV10": -1.17, "optB88-vdW": -1.11, "BEEF-vdW": -1.03}, {"member": "R–PO(OH)₂ → RPO₃H* + ½ H₂", "note": "A ring has leant over, and binds the metal through its own carbons, so its values are unlike an upright layer's, which in BEEF-vdW is often the lower. A proton has passed between the cell's heads, which hold 0 and 2 acidic H, so the equation gives only their average form.", "rev-vdW-DF2": -0.3, "r²SCAN+rVV10": -0.29, "optB88-vdW": -0.25, "BEEF-vdW": -0.16}, {"member": "R–SH → RS* + ½ H₂", "note": "A ring has leant over, and binds the metal through its own carbons, so its values are unlike an upright layer's, which in BEEF-vdW is often the lower.", "rev-vdW-DF2": -1.37, "r²SCAN+rVV10": -1.4, "optB88-vdW": -1.33, "BEEF-vdW": -1.24}], "agreement": {"margin": 0.3, "all methods": {"on_each_member's_sign": {"agree": 2, "disagree": 0, "too_close_to_tell": 1}, "on_each_pair's_order": {"agree": 2, "disagree": 0, "too_close_to_tell": 1}}, "r²SCAN+rVV10 against rev-vdW-DF2": {"on_each_member's_sign": {"agree": 2, "disagree": 0, "too_close_to_tell": 1}, "on_each_pair's_order": {"agree": 2, "disagree": 0, "too_close_to_tell": 1}, "mean_difference": -0.0133, "mean_absolute_difference_as_percent_of_the_mean_size": 2.1, "mean_absolute_difference_in_changes_between_members_as_percent_of_their_mean_size": 3.7}, "optB88-vdW against rev-vdW-DF2": {"on_each_member's_sign": {"agree": 2, "disagree": 0, "too_close_to_tell": 1}, "on_each_pair's_order": {"agree": 2, "disagree": 0, "too_close_to_tell": 1}, "mean_difference": 0.0433, "mean_absolute_difference_as_percent_of_the_mean_size": 4.6, "mean_absolute_difference_in_changes_between_members_as_percent_of_their_mean_size": 0.9}, "BEEF-vdW against rev-vdW-DF2": {"on_each_member's_sign": {"agree": 2, "disagree": 0, "too_close_to_tell": 1}, "on_each_pair's_order": {"agree": 2, "disagree": 0, "too_close_to_tell": 1}, "mean_difference": 0.13, "mean_absolute_difference_as_percent_of_the_mean_size": 13.8, "mean_absolute_difference_in_changes_between_members_as_percent_of_their_mean_size": 1.9}}}]}